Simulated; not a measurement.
{"formula": "Ti5AlSn2", "space_group": "I4/mcm", "property": "Bader charges", "method": {"name": "r²SCAN, with Bader's analysis of the density", "program": "our DFT code", "known_error": "In our tests on over 100 crystals, our DFT code's and VASP's mean charges of an element differed by 0.01 e in the median, and by about 0.3 e at most, in perchlorates, where our DFT code's match a calculation with all the electrons."}, "notes": ["Sites are numbered by element in the order of the structure's list, and are given only where an element's atoms differ by 0.05 e or more.", "A Bader charge is not an oxidation state: in a salt it's usually smaller, and in an alloy it also counts how the atoms share the space.", "Our own script averages the atoms' charges, and gives any maximum of the density on a bond between two like atoms of a non-metal or metalloid to those atoms.", "Electrons between the atoms, as in an electride, count as an atom's unless the density has a maximum there.", "The values leave out spin–orbit coupling.", "The remaining notes are on the crystal's structure and ground state.", "r²SCAN can give a metal moments that are too large, or that the real one lacks, and can choose the wrong order."], "caution": "The crystal's structure or ground state is in some doubt; see the notes after the results.", "values": {"mean_charges_e": {"Ti": 0.93, "Al": -1.23, "Sn": -1.7}, "charges_of_unlike_sites_e": {"Ti1": 0.79, "Ti2": 0.96}, "mean_basin_volumes_Å3": {"Ti": 13.3, "Al": 21.0, "Sn": 28.6}}, "structure": {"cell": {"a": 10.602, "c": 5.148}, "sites": [["Ti", "4b", 0, 0.5, 0.25], ["Ti", "16k", 0.0746, 0.2182, 0], ["Al", "4a", 0, 0, 0.25], ["Sn", "8h", 0.1646, 0.6646, 0]], "relaxed_in": "r²SCAN", "starting_structure": "a guess, made by putting other elements into another crystal's structure, and relaxing or resizing it with learned potentials"}, "ground_state": {"method": "r²SCAN", "program": "our DFT code", "energy_above_hull_meV_per_atom": 0, "magnetic_order": "antiferromagnetic", "kind_of_order_is_decided_in_this_method": false}, "notes_on_the_results": {"notes": ["The remaining notes are on the crystal's structure and ground state.", "The magnetic order is undecided, since the lowest states are too close to rank with confidence."]}, "run_times": {"this_property": ["Our DFT code, r²SCAN single point with Bader charges (32 atoms, 160 k-points, spin-polarised): 72 s on 16 vCPUs (AMD EPYC)."]}}